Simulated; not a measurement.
{"formula": "Zr6RhGe2", "space_group": "P-62m", "property": "plasma frequency and Fermi velocity", "method": {"name": "r²SCAN", "program": "The DFT code and BoltzTraP2 26.3.1", "known_error": "In our tests on 28 metals, its plasma frequencies missed the measured ones by 13% in the median and were mostly too high, most of all in the magnets Fe and FeSn, at 1.7 and 2.6 times the measured."}, "notes": ["BoltzTraP2 interpolated the bands from 266 irreducible k-points. The sums over the Fermi surface are at 300 K, without spin–orbit coupling. The plasma frequency is Drude's, unscreened. All electrons are taken to have one mean free path λ, which isn't calculated. Correlations that make electrons heavier are left out."], "structure": {"cell": {"a": 7.637, "c": 3.587}, "sites": [["Zr", "3f", 0.4124, 0, 0], ["Zr", "3g", 0.7425, 0, 0.5], ["Rh", "1a", 0, 0, 0], ["Ge", "2d", "1/3", "2/3", 0.5]], "relaxed_in": "r²SCAN", "starting_structure": "a guess, made by putting other elements into a known structure and scaling its cell"}, "values": {"plasma_frequency_eV": 3.22, "rms_fermi_velocity_1e5_m_per_s": 2.54, "resistivity_times_mean_free_path_1e-16_ohm_m2": 12.9, "lowest_plasma_frequency_eV": 2.52, "highest_plasma_frequency_eV": 4.29, "resistivity_times_mean_free_path_along_best_axis_1e-16_ohm_m2": 7.85, "resistivity_times_mean_free_path_along_worst_axis_1e-16_ohm_m2": 19.0}, "ground_state": {"method": "r²SCAN", "program": "dft", "energy_above_hull_meV_per_atom": 51, "magnetic_order": "none"}, "notes_on_the_results": {"notes": ["The plasma frequency is 2.52 eV in the ab plane and 4.29 along c, with a root mean square of 3.22. On their own k-mesh, these sums have 1.24 states per eV and atom at the Fermi level.", "The resistivity times λ is 19.0 × 10⁻¹⁶ Ω m² in the ab plane and 7.85 along c, with a harmonic mean of 12.9."]}, "run_times": {"this_property": ["r²SCAN single point with band energies, 2 runs (9 atoms, 275 k-points): 20 s (bands at 49 k-points) and 28 s (bands at 120 k-points) on 4 vCPUs (AMD EPYC).", "r²SCAN single point with band energies, 3 runs (9 atoms, 275 k-points): from 14 s (bands at 266 k-points) to 20 s (bands at 320 k-points) on 16 vCPUs (AMD EPYC), summing to 52 s.", "BoltzTraP2, band interpolation and Boltzmann transport, 3 runs (9 atoms, 9 bands): from 3 s (49 irreducible k-points) to 4 s (120 irreducible k-points) on 4 vCPUs (AMD EPYC), summing to 10 s.", "Together these used 18 vCPU-minutes."]}}